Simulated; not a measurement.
{"series": "Wet etching by two HF, with 3 further water molecules: SiF–NHSiH₃, with F or NHSiH₃ on the centre", "what_changes": "the number of NHSiH₃ groups on the centre", "about": "These values are gathered from the members' own records, and the series may have further members that aren't given here. A pair of members is compared in the methods that have both. The methods disagree on it if two put it in opposite orders, each by more than any stated margin, and it's otherwise too close to tell if one is within that margin. Signs are counted likewise. A percentage is null where the mean size is within the margin. Agreement between methods doesn't show that they're right.", "quantities": [{"quantity": "the free-energy barrier at 25 °C, in kJ/mol, as the largest rise from the separate reactants, their complex or an intermediate", "methods_and_checks": ["Each cluster is a free molecule, whose name gives the bond that breaks after a dash, or as atoms 1 and 2 of its SMILES, and one step's rate isn't a film's etch rate. The functionals' values are def2-TZVPD single points by PySCF 2.15.1, in SMD water unless another continuum is named, on B3LYP-D4's structures, which a learned potential proposed, and with B3LYP-D4's vibrations. Any CCSD(T) is Psi4 1.11's DLPNO, with MP2's correction to the basis limit and ωB97M-V's solvation. The separate reactants are the cluster alone, and the etchant with its waters, each at 1 mol/L but for water, which is pure. Every method's barrier is along the path whose top is the lowest found by ωB97M-V, though it may start from a minimum beside that path, and every method's highest free energy is on that same path, which needn't be the lowest by the other methods. These calculations missed their check against measurements. ωB97M-V's barriers are 13 kJ/mol (17%) off on average for molecules in water, and order 49 of 53 clearly different pairs rightly, but its differences are about as far off as the measured ones are large. Against films' etch rates it's 27 kJ/mol (30%) off for Si, Ge and their compounds, and 44 (54%) too low for metals' oxides. It orders only 24 of 35 clear pairs of films rightly, and wrongly makes nitride faster than silica in dilute HF, and Ge slower than Si in H₂O₂.", "The etchant's parts start together, and the cost of bringing them together from a dilute bath is left out."], "members": [{"member": "SiF₃–NHSiH₃", "note": "Associative. Its zero leaves out the coming together of HF and HF from a dilute bath, whose free energy is +4 kJ/mol by ωB97M-V at 1 mol/L, from three waters round each. Its record lists a doubt.", "ωB97M-V": 41.6, "PBE0-D3(BJ)": 39.5, "r²SCAN-D4": 42.3, "LC-ωPBE-D3(BJ)": 43.2, "CCSD(T)": 38.9, "ωB97M-V in C-PCM": 46.6}, {"member": "Si(NHSiH₃)F₂–NHSiH₃", "note": "Associative. Its zero leaves out the coming together of HF and HF from a dilute bath, whose free energy is +4 kJ/mol by ωB97M-V at 1 mol/L, from three waters round each.", "ωB97M-V": 43.0, "PBE0-D3(BJ)": 45.7, "r²SCAN-D4": 42.7, "LC-ωPBE-D3(BJ)": 48.6, "ωB97M-V in C-PCM": 57.4}, {"member": "Si(NHSiH₃)₂F–NHSiH₃", "note": "Associative. Its zero leaves out the coming together of HF and HF from a dilute bath, whose free energy is +4 kJ/mol by ωB97M-V at 1 mol/L, from three waters round each. Its record lists a doubt.", "ωB97M-V": 44.9, "PBE0-D3(BJ)": 52.1, "r²SCAN-D4": 41.9, "LC-ωPBE-D3(BJ)": 50.7, "ωB97M-V in C-PCM": 50.6}], "agreement": {"margin": 4.0, "all methods": {"on_each_member's_sign": {"agree": 3, "disagree": 0}, "on_each_pair's_order": {"agree": 0, "disagree": 1, "too_close_to_tell": 2}}, "PBE0-D3(BJ) against ωB97M-V": {"on_each_member's_sign": {"agree": 3, "disagree": 0}, "on_each_pair's_order": {"agree": 0, "disagree": 0, "too_close_to_tell": 3}, "mean_difference": 2.6, "mean_absolute_difference_as_percent_of_the_mean_size": 9.3, "mean_absolute_difference_in_changes_between_members_as_percent_of_their_mean_size": null}, "r²SCAN-D4 against ωB97M-V": {"on_each_member's_sign": {"agree": 3, "disagree": 0}, "on_each_pair's_order": {"agree": 0, "disagree": 0, "too_close_to_tell": 3}, "mean_difference": -0.867, "mean_absolute_difference_as_percent_of_the_mean_size": 3.1, "mean_absolute_difference_in_changes_between_members_as_percent_of_their_mean_size": null}, "LC-ωPBE-D3(BJ) against ωB97M-V": {"on_each_member's_sign": {"agree": 3, "disagree": 0}, "on_each_pair's_order": {"agree": 0, "disagree": 0, "too_close_to_tell": 3}, "mean_difference": 4.33, "mean_absolute_difference_as_percent_of_the_mean_size": 10.0, "mean_absolute_difference_in_changes_between_members_as_percent_of_their_mean_size": null}, "ωB97M-V in C-PCM against ωB97M-V": {"on_each_member's_sign": {"agree": 3, "disagree": 0}, "on_each_pair's_order": {"agree": 0, "disagree": 0, "too_close_to_tell": 3}, "mean_difference": 8.37, "mean_absolute_difference_as_percent_of_the_mean_size": 19.4, "mean_absolute_difference_in_changes_between_members_as_percent_of_their_mean_size": null}}}, {"quantity": "the path's highest free energy above the separate reactants at 25 °C, in kJ/mol", "methods_and_checks": ["Each cluster is a free molecule, whose name gives the bond that breaks after a dash, or as atoms 1 and 2 of its SMILES, and one step's rate isn't a film's etch rate. The functionals' values are def2-TZVPD single points by PySCF 2.15.1, in SMD water unless another continuum is named, on B3LYP-D4's structures, which a learned potential proposed, and with B3LYP-D4's vibrations. Any CCSD(T) is Psi4 1.11's DLPNO, with MP2's correction to the basis limit and ωB97M-V's solvation. The separate reactants are the cluster alone, and the etchant with its waters, each at 1 mol/L but for water, which is pure. Every method's barrier is along the path whose top is the lowest found by ωB97M-V, though it may start from a minimum beside that path, and every method's highest free energy is on that same path, which needn't be the lowest by the other methods. These calculations missed their check against measurements. ωB97M-V's barriers are 13 kJ/mol (17%) off on average for molecules in water, and order 49 of 53 clearly different pairs rightly, but its differences are about as far off as the measured ones are large. Against films' etch rates it's 27 kJ/mol (30%) off for Si, Ge and their compounds, and 44 (54%) too low for metals' oxides. It orders only 24 of 35 clear pairs of films rightly, and wrongly makes nitride faster than silica in dilute HF, and Ge slower than Si in H₂O₂.", "The etchant's parts start together, and the cost of bringing them together from a dilute bath is left out."], "members": [{"member": "SiF₃–NHSiH₃", "ωB97M-V": 30.3, "PBE0-D3(BJ)": 32.3, "r²SCAN-D4": 22.8, "LC-ωPBE-D3(BJ)": 32.2, "CCSD(T)": 38.9, "ωB97M-V in C-PCM": 43.5}, {"member": "Si(NHSiH₃)F₂–NHSiH₃", "ωB97M-V": 42.4, "PBE0-D3(BJ)": 45.7, "r²SCAN-D4": 33.9, "LC-ωPBE-D3(BJ)": 45.7, "ωB97M-V in C-PCM": 57.4}, {"member": "Si(NHSiH₃)₂F–NHSiH₃", "ωB97M-V": 44.9, "PBE0-D3(BJ)": 52.1, "r²SCAN-D4": 41.9, "LC-ωPBE-D3(BJ)": 50.7, "ωB97M-V in C-PCM": 50.6}], "agreement": {"margin": 4.0, "all methods": {"on_each_member's_sign": {"agree": 3, "disagree": 0}, "on_each_pair's_order": {"agree": 2, "disagree": 1}}, "PBE0-D3(BJ) against ωB97M-V": {"on_each_member's_sign": {"agree": 3, "disagree": 0}, "on_each_pair's_order": {"agree": 2, "disagree": 0, "too_close_to_tell": 1}, "mean_difference": 4.17, "mean_absolute_difference_as_percent_of_the_mean_size": 10.6, "mean_absolute_difference_in_changes_between_members_as_percent_of_their_mean_size": 35.6}, "r²SCAN-D4 against ωB97M-V": {"on_each_member's_sign": {"agree": 3, "disagree": 0}, "on_each_pair's_order": {"agree": 2, "disagree": 0, "too_close_to_tell": 1}, "mean_difference": -6.33, "mean_absolute_difference_as_percent_of_the_mean_size": 16.2, "mean_absolute_difference_in_changes_between_members_as_percent_of_their_mean_size": 37.7}, "LC-ωPBE-D3(BJ) against ωB97M-V": {"on_each_member's_sign": {"agree": 3, "disagree": 0}, "on_each_pair's_order": {"agree": 2, "disagree": 0, "too_close_to_tell": 1}, "mean_difference": 3.67, "mean_absolute_difference_as_percent_of_the_mean_size": 9.4, "mean_absolute_difference_in_changes_between_members_as_percent_of_their_mean_size": 26.7}, "ωB97M-V in C-PCM against ωB97M-V": {"on_each_member's_sign": {"agree": 3, "disagree": 0}, "on_each_pair's_order": {"agree": 2, "disagree": 0, "too_close_to_tell": 1}, "mean_difference": 11.3, "mean_absolute_difference_as_percent_of_the_mean_size": 28.8, "mean_absolute_difference_in_changes_between_members_as_percent_of_their_mean_size": 63.7}}}]}